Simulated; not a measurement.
{"formula": "BaSb2O4", "space_group": "C2/m", "property": "band gap", "method": {"name": "HSE06, without phonons or spin–orbit coupling, but for the values that name the coupling", "program": "dft"}, "notes": ["HSE06's band edges were sought on its k-mesh, at points where the ground state's bands lie at or near their edges, and where its own levels pointed to a narrower gap. So a place that symmetry doesn't fix is usually taken from those bands, and is only rough.", "The change that spin–orbit coupling makes to the gap is from HSE06 made self-consistent with it.", "Coordinates of k are in the reciprocal axes of the conventional cell."], "structure": {"cell": {"a": 19.616, "b": 4.231, "c": 7, "beta": 95.86}, "sites": [["Ba", "4i", 0.2485, 0, 0.2486], ["Sb", "4i", 0.0901, 0, 0.7978], ["Sb", "4i", 0.4104, 0, 0.5788], ["O", "4i", 0.0959, 0, 0.5105], ["O", "4i", 0.185, 0, 0.8947], ["O", "4i", 0.3153, 0, 0.6173], ["O", "4i", 0.398, 0, 0.2879]], "relaxed_in": "r²SCAN+rVV10", "starting_structure": "a guess, made by putting other elements into another crystal's structure, and relaxing or resizing it with learned potentials"}, "values": {"band_gap_eV": 4.07, "gap_type": "indirect", "valence_top_at": "near k = (1, 0.33, 0)", "conduction_bottom_at": "zone-boundary point k = (1, 0, −0.5)", "least_direct_gap_eV": 4.17, "least_direct_gap_at": "zone-boundary point k = (1, 0, −0.5)", "band_gap_with_spin_orbit_eV": 4.06, "least_direct_gap_with_spin_orbit_eV": 4.16}, "ground_state": {"method": "r²SCAN+rVV10", "program": "dft", "energy_above_hull_meV_per_atom": 7, "band_gap_eV": 3.27, "band_gap_with_spin_orbit_eV": 3.27, "magnetic_order": "none"}, "notes_on_the_results": {"on_the_method": {"known_error": "In our tests on crystals other than halides to which it gave 4 to 6 eV, HSE06 missed 14 measured band gaps by 0.4 eV on average, nearly always too narrow, and 28 edges of absorption by as much, either way."}}, "run_times": {"this_property": ["HSE06 single point with band energies, 2 runs (14 atoms): 12 s (15 k-points, bands at 2 k-points) and 31 s (25 k-points, bands at 11 k-points) on 16 vCPUs (AMD EPYC).", "HSE06+SOC single point with band energies (14 atoms, 15 k-points, bands at 2 k-points): 98 s on 16 vCPUs (AMD EPYC).", "Together these used 38 vCPU-minutes."]}}